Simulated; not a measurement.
{"formula": "Ba2CmReO6", "space_group": "Fm-3m", "property": "orbital make-up of the electronic states", "method": {"name": "r²SCAN, with Löwdin's projections of the states", "program": "our DFT code", "known_error": "In our tests on 61 crystals, our DFT code and VASP agreed within 0.05 eV on a centre and 1 point on a share nine times in ten, but another choice of orbitals often changes a share by 10 to 60% of itself, and typically moves a centre by 0.1 eV, or by 0.3 for an early metal's d and 0.7 for a metal's p."}, "notes": ["Our DFT code projects the states on free atoms' orbitals, made orthogonal by Löwdin's method, and our own script averages over energy, so counts and shares are approximate.", "A shell's centre is the mean energy of the middle 80% of its filled states, over all its element's atoms, and its marks are the means around their 10% and 90% points. Its count includes its share of the bonds, so a formally empty shell has one too.", "What a shell has below the lowest energy that is counted, as in the 2s bands of N, O and F, is left out, so its count can be short.", "Energies are from the Fermi level, and states are counted down to −12 eV, or −17 for Ba 5p. A shell may have gaps between its marks, so its centre is a mean and needn't be a level. Weight in a distant band can pull a mark far out, and the centre too.", "In reality the 5f states of Cm are much changed by spin–orbit coupling and by correlation, which are left out, so their figures are only a rough guide.", "Densities of states are of both spins, and are converged to about 5%, except beside narrow peaks and in dips. Those at the Fermi level are averaged over about 0.1 eV, so beside a steep edge they take in its tail.", "The rest of the states lies in shells that aren't named, such as most elements' outer s, or in no orbital, as between the atoms. Most metals' empty p shells aren't projected on, so their neighbours' counts and shares take in part of that weight.", "The empty d shell of Ba is projected on for the shares, and not for the counts.", "The d shells of Ba and Cm are wide enough to take in part of the neighbours' states, so their weight in the filled states and at the Fermi level can be too high.", "These states are calculated without spin–orbit coupling, which would split Ba 5p and Re 5d.", "The remaining notes are on the crystal's structure and ground state.", "Nearly all the compounds of Cm from which the hull is built are copies of like elements' compounds, so a missing competing phase is likelier than usual.", "Without a U, r²SCAN can turn an insulating oxide or halide with moments into a metal.", "The magnetic orders were compared without spin–orbit coupling, which is strong on Re, and can change which is lowest.", "r²SCAN can give a metal moments that are too large, or that the real one lacks, and can choose the wrong order."], "values": {"filled_shells": {"Ba 5p": {"electrons_per_atom": 5.9, "centre_eV": -13.45, "lower_mark_eV": -13.6, "upper_mark_eV": -12.9}, "Cm 6d": {"electrons_per_atom": 1.3, "centre_eV": -4.81, "lower_mark_eV": -6.9, "upper_mark_eV": -2.0}, "Cm 5f": {"electrons_per_atom": 7.2, "centre_eV": -2.08, "lower_mark_eV": -4.0, "upper_mark_eV": -1.4}, "Re 5d": {"electrons_per_atom": 4.3, "centre_eV": -4.9, "lower_mark_eV": -7.0, "upper_mark_eV": -0.2}, "O 2p": {"electrons_per_atom": 5.0, "centre_eV": -4.46, "lower_mark_eV": -6.6, "upper_mark_eV": -2.8}}, "states_at_the_fermi_level_per_eV_per_atom": 0.39, "mean_states_per_eV_per_atom_in_ranges_from_the_fermi_level": {"−1.5 to 0 eV": 0.22, "−0.3 to 0 eV": 0.41, "0 to 0.3 eV": 0.28, "0 to 1.5 eV": 0.17}, "shares_at_the_fermi_level_percent": {"Re 5d": 57, "O 2p": 31, "Ba 5d": 5, "Cm 5f": 3, "Cm 6d": 1, "the rest": 3}, "states_at_the_fermi_level_per_eV_per_atom_of_its_element": {"Ba 5d": 0.089, "Cm 6d": 0.052, "Cm 5f": 0.13, "Re 5d": 2.21, "O 2p": 0.2}}, "structure": {"cell": {"a": 8.503}, "sites": [["Ba", "8c", 0.25, 0.25, 0.25], ["Cm", "4a", 0, 0, 0], ["Re", "4b", 0.5, 0.5, 0.5], ["O", "24e", 0.2692, 0, 0]], "relaxed_in": "r²SCAN", "starting_structure": "a guess, made by putting other elements into another crystal's structure, with its cell estimated from like compounds, by learned potentials and a fit to DFT's volumes"}, "ground_state": {"method": "r²SCAN", "program": "our DFT code", "energy_above_hull_meV_per_atom": 5, "magnetic_order": "ferrimagnetic"}, "notes_on_the_results": {"notes": ["Within 1.5 eV of the Fermi level the density of states, per eV and atom and averaged over about 0.1 eV, is highest (0.69) at the lower end of that range. Unaveraged, it is under 0.002, as in a gap or a very light band, from about −1.17 to −0.82 eV."]}, "run_times": {"this_property": ["Our DFT code, r²SCAN single point with density of states, 2 runs (10 atoms, 7×7×7 k-mesh, 14×14×14 k-mesh for the density of states, spin-polarised): 14 s each on 16 vCPUs (AMD EPYC).", "Of these, the runs added for the analysis of the shells (methods run: r²SCAN) used 3.7 vCPU-minutes.", "Of these, the runs added for the analysis of the Fermi level (methods run: r²SCAN) used 3.7 vCPU-minutes.", "A calculation may also rest on runs that weren't added for it."]}}